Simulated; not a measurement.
{"material": "amorphous Si₈₇Al₁₃ oxynitride with 19% N", "family": "silicate, aluminate and oxynitride glasses", "design": {"Al": 13, "Mg": 0, "Sr": 0, "La": 0, "Y": 0, "Sc": 0, "Ta": 0, "Ti": 0, "nitrogen": 19}, "nominal_atomic_percent": {"Si": 31.44, "Al": 4.7, "O": 51.73, "N": 12.13}, "method": "One small cell of this glass, which a learned potential quenched from the melt. r²SCAN in the DFT code relaxed the atoms without spin, in a cell whose volume the potential had set, and HSE06 was run on the result. A gap lies between a cell's highest filled and lowest empty levels at Γ, so tail and defect states count. The formation energy is from the elements' crystals and O₂ and N₂ molecules, with no correction. The quench is many orders of magnitude faster than any real melt's, and the glass has no hydrogen or pores, so a deposited film may be denser or lighter. This composition may crystallise, unmix or lose nitrogen when it is really melted.", "check_against_measurements": "None of these values has been checked against measurements.", "atoms_in_the_cell": {"Al": 4, "N": 10, "O": 41, "Si": 25}, "shows_crystalline_order": false, "formation_energy_ev_per_atom": -2.504, "r2scan_gap_ev": 4.636, "hse06_gap_ev": 5.633, "relaxation": {"converged": true, "steps": 5, "energy_change_ev": -0.078, "largest_force_left_ev_per_angstrom": 0.064}, "structure_from_the_learned_potential": {"cubic_cell_side_angstrom": 10.255, "positions_angstrom": {"Al": [[4.053, 8.494, 6.193], [2.465, 4.483, 9.568], [0.68, 0.783, 2.438], [10.154, 3.166, 0.496]], "N": [[0.544, 7.911, 0.82], [0.995, 2.375, 3.424], [9.137, 0.481, 8.561], [4.685, 9.734, 1.963], [5.936, 8.048, 3.227], [4.587, 2.689, 4.257], [7.646, 6.293, 4.789], [10.056, 9.298, 6.13], [0.348, 2.225, 6.648], [10.152, 9.546, 3.09]], "O": [[8.626, 9.514, 0.751], [4.087, 5.081, 9.72], [9.247, 1.24, 4.671], [8.542, 7.462, 2.449], [2.334, 3.176, 8.438], [3.268, 2.038, 1.895], [7.612, 1.786, 0.242], [3.89, 0.674, 9.944], [2.36, 7.941, 6.15], [5.259, 7.209, 6.111], [6.323, 0.654, 3.765], [2.899, 1.626, 6.289], [9.574, 4.137, 5.063], [4.13, 9.411, 7.676], [5.462, 6.88, 0.824], [2.895, 4.449, 3.052], [7.918, 2.704, 7.383], [3.407, 4.158, 5.764], [7.977, 9.005, 4.539], [0.364, 8.042, 8.153], [9.87, 3.013, 9.081], [5.352, 2.403, 6.878], [5.129, 5.444, 4.156], [2.712, 8.665, 9.745], [4.308, 9.571, 4.829], [1.371, 5.835, 9.394], [7.146, 2.852, 4.933], [10.117, 1.364, 0.907], [1.863, 0.539, 8.33], [8.615, 5.688, 7.2], [8.817, 3.821, 1.349], [6.276, 4.749, 6.478], [2.082, 10.088, 1.566], [1.554, 3.699, 0.926], [6.438, 4.318, 0.269], [0.125, 6.615, 5.615], [3.196, 7.611, 1.876], [6.496, 6.255, 8.833], [8.051, 8.247, 7.892], [6.516, 2.87, 2.368], [9.021, 6.555, 9.605]], "Si": [[9.331, 9.246, 7.71], [2.135, 8.471, 0.987], [7.529, 7.651, 3.724], [2.162, 3.154, 2.408], [3.61, 0.586, 1.276], [9.369, 9.849, 4.603], [3.997, 4.317, 4.228], [10.221, 2.58, 4.937], [6.035, 5.993, 5.437], [6.722, 3.198, 6.457], [1.844, 1.971, 7.493], [9.514, 8.583, 1.805], [0.807, 7.906, 6.343], [4.07, 2.624, 5.901], [9.054, 5.622, 5.613], [4.846, 7.934, 1.882], [0.318, 6.996, 9.599], [8.818, 0.695, 0.022], [5.568, 5.608, 10.023], [3.185, 9.947, 8.822], [7.351, 3.237, 1.041], [7.969, 6.653, 8.354], [9.355, 2.136, 7.849], [5.318, 9.649, 3.602], [6.164, 2.252, 3.796]]}}, "structure_relaxed_by_dft": {"cubic_cell_side_angstrom": 10.255, "positions_angstrom": {"Al": [[4.049, 8.5, 6.206], [2.49, 4.498, 9.537], [0.687, 0.78, 2.427], [10.161, 3.166, 0.513]], "N": [[0.542, 7.907, 0.808], [1.003, 2.369, 3.435], [9.13, 0.486, 8.567], [4.694, 9.741, 1.972], [5.937, 8.053, 3.221], [4.605, 2.69, 4.272], [7.636, 6.298, 4.789], [10.045, 9.307, 6.13], [0.341, 2.225, 6.651], [10.137, 9.55, 3.085]], "O": [[8.614, 9.498, 0.749], [4.102, 5.1, 9.722], [9.243, 1.24, 4.652], [8.546, 7.448, 2.451], [2.345, 3.18, 8.42], [3.257, 2.027, 1.913], [7.607, 1.783, 0.252], [3.879, 0.688, 9.953], [2.347, 7.941, 6.172], [5.252, 7.206, 6.116], [6.342, 0.639, 3.764], [2.89, 1.626, 6.282], [9.577, 4.134, 5.06], [4.136, 9.434, 7.684], [5.505, 6.902, 0.813], [2.905, 4.456, 3.054], [7.909, 2.712, 7.404], [3.393, 4.157, 5.759], [7.984, 8.994, 4.536], [0.337, 8.036, 8.135], [9.861, 3.025, 9.095], [5.331, 2.407, 6.891], [5.118, 5.454, 4.155], [2.704, 8.667, 9.735], [4.313, 9.563, 4.832], [1.37, 5.842, 9.371], [7.147, 2.819, 4.954], [10.104, 1.356, 0.907], [1.865, 0.552, 8.336], [8.617, 5.674, 7.194], [8.829, 3.821, 1.365], [6.267, 4.74, 6.464], [2.091, 10.077, 1.566], [1.566, 3.699, 0.929], [6.455, 4.332, 0.287], [0.102, 6.633, 5.599], [3.22, 7.596, 1.844], [6.498, 6.24, 8.813], [8.047, 8.239, 7.88], [6.534, 2.872, 2.382], [9.02, 6.544, 9.6]], "Si": [[9.316, 9.251, 7.705], [2.146, 8.458, 0.983], [7.524, 7.644, 3.718], [2.169, 3.165, 2.422], [3.619, 0.585, 1.281], [9.358, 9.851, 4.598], [4.004, 4.312, 4.237], [10.213, 2.574, 4.936], [6.024, 5.99, 5.435], [6.7, 3.183, 6.467], [1.848, 1.967, 7.485], [9.509, 8.571, 1.805], [0.795, 7.906, 6.35], [4.06, 2.627, 5.906], [9.047, 5.628, 5.605], [4.868, 7.955, 1.857], [0.314, 6.998, 9.582], [8.793, 0.686, 0.03], [5.589, 5.618, 10.031], [3.187, 9.961, 8.824], [7.364, 3.24, 1.054], [7.975, 6.646, 8.342], [9.353, 2.147, 7.859], [5.323, 9.649, 3.608], [6.173, 2.238, 3.802]]}}, "run_times": ["a learned potential's quench at 7 K/ps in LAMMPS, 4 melts to a run, 4 runs (399 to 401 atoms): 3,647 to 5,802 s each on 4 vCPUs (AMD EPYC, Intel Xeon).", "a learned potential's quench of 6 small cells in LAMMPS (80 atoms): 298 s on 4 vCPUs (AMD EPYC).", "r²SCAN relaxation, 6 runs (80 to 83 atoms): 13 to 71 s each on 16 vCPUs (AMD EPYC, Intel Xeon).", "r²SCAN single point, 6 runs (80 to 83 atoms): 10 to 18 s each on 16 vCPUs (AMD EPYC, Intel Xeon).", "HSE06 single point, 6 runs (80 to 83 atoms): 11 to 20 s each on 16 vCPUs (AMD EPYC)."]}